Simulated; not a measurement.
{"formula": "Ca2GeAs2", "space_group": "P2_1/c", "property": "orbital make-up of the electronic states", "method": {"name": "r²SCAN, with Löwdin's projections of the states", "program": "our DFT code", "known_error": "In our tests on 61 crystals, our DFT code and VASP agreed within 0.05 eV on a centre and 1 point on a share nine times in ten, but another choice of orbitals often changes a share by 10 to 60% of itself, and typically moves a centre by 0.1 eV, or by 0.3 for an early metal's d and 0.7 for a metal's p."}, "notes": ["Our DFT code projects the states on free atoms' orbitals, made orthogonal by Löwdin's method, and our own script averages over energy, so counts and shares are approximate.", "A shell's centre is the mean energy of the middle 80% of its filled states, over all its element's atoms, and its marks are the means around their 10% and 90% points. Its count includes its share of the bonds, so a formally empty shell has one too.", "Energies are from the valence-band top, and states are counted down to −17 eV. A shell may have gaps between its marks, so its centre is a mean and needn't be a level. Weight in a distant band can pull a mark far out, and the centre too.", "The shares of the highest filled and the lowest empty state are means over any states that are degenerate with them. Those within 0.3 eV can differ, since a flatter band nearby can outweigh that state.", "The rest of the states lies in shells that aren't named, such as most elements' outer s, or in no orbital, as between the atoms. Most metals' empty p shells aren't projected on, so their neighbours' counts and shares take in part of that weight.", "The empty d shell of Ca is projected on for the shares, and not for the counts.", "The d shell of Ca is wide enough to take in part of the neighbours' states, so its weight in the filled states can be too high."], "values": {"filled_shells": {"Ge 4s": {"electrons_per_atom": 1.4, "centre_eV": -8.92, "lower_mark_eV": -12.1, "upper_mark_eV": -3.7}, "Ge 4p": {"electrons_per_atom": 2.8, "centre_eV": null, "lower_mark_eV": null, "upper_mark_eV": -1.1}, "As 4s": {"electrons_per_atom": 1.7, "centre_eV": -10.2, "lower_mark_eV": -11.8, "upper_mark_eV": -6.1}, "As 4p": {"electrons_per_atom": 4.4, "centre_eV": -2.03, "lower_mark_eV": -4.4, "upper_mark_eV": -0.7}}, "shares_within_0.3_eV_of_the_valence_band_top_percent": {"As 4p": 54, "Ca 3d": 23, "Ge 4p": 14, "Ge 4s": 5, "As 4s": 1, "the rest": 4}, "shares_within_0.3_eV_of_the_conduction_band_bottom_percent": {"Ge 4p": 36, "As 4p": 29, "Ca 3d": 18, "Ge 4s": 5, "As 4s": 4, "the rest": 7}, "shares_of_the_highest_filled_state_percent": {"As 4p": 56, "Ca 3d": 21, "Ge 4p": 14, "Ge 4s": 4, "As 4s": 1, "the rest": 3}, "shares_of_the_lowest_empty_state_percent": {"Ge 4p": 37, "As 4p": 29, "Ca 3d": 15, "Ge 4s": 6, "As 4s": 5, "the rest": 8}}, "structure": {"cell": {"a": 8.102, "b": 8.812, "c": 7.094, "beta": 105.52}, "sites": [["Ca", "4e", 0.0015, 0.1313, 0.2509], ["Ca", "4e", 0.4675, 0.1637, 0.102], ["Ge", "4e", 0.3556, 0.5487, 0.9862], ["As", "4e", 0.2246, 0.1122, 0.6765], ["As", "4e", 0.2423, 0.6171, 0.6512]], "relaxed_in": "r²SCAN", "starting_structure": "a guess, made by putting other elements into another crystal's structure, and relaxing or resizing it with learned potentials"}, "ground_state": {"method": "r²SCAN", "program": "our DFT code", "energy_above_hull_meV_per_atom": 56, "magnetic_order": "none"}, "notes_on_the_results": {"notes": ["Part of Ge 4p lies far down, among the s bands, which pull its lower mark down to −10.2 eV, and can pull its centre too, which comes out at −3.93 eV, so neither is given as a value.", "The remaining notes are on the crystal's structure and ground state.", "At its size, the gap in r²SCAN is typically 20 to 40% too narrow, by our tests, and can be under half the real one."]}, "run_times": {"this_property": ["Our DFT code, r²SCAN single point with density of states, 2 runs (20 atoms, 80 k-points, 392-point k-mesh for the density of states): 67 to 69 s each on 16 vCPUs (AMD EPYC).", "Of these, the runs added for the analysis of the shells (methods run: r²SCAN) used 18 vCPU-minutes.", "Of these, the runs added for the analysis of the band edges (methods run: r²SCAN) used 18 vCPU-minutes.", "A calculation may also rest on runs that weren't added for it."]}}